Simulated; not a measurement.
{"subject": "Diffusion of Cl in place of Ir, with one Ir vacancy, along the Σ3 (112)[1-10] symmetric tilt boundary of IrAl (CsCl type)", "series": ["Vacancies, alone or with a guest, diffusing along the Σ3 (112)[1-10] symmetric tilt boundary of IrAl (CsCl type), in which the moving element changes", "Diffusion of Cl in place of Ir, with one Ir vacancy, along grain boundaries of IrAl (CsCl type), in which the boundary changes"], "method": "Plane-wave PAW r²SCAN, at a cutoff of 570 eV, with no spin–orbit coupling, zero-point energy, tunnelling or entropy. The periodic cell has 160 sites and one defect, 9.9 Å from its images. Its size is fixed, as are the atoms at its second boundary, 12.4 Å away. The perfect crystal's cell has 128 sites, and meshes that are about as dense. The perfect crystal's lowest form was also relaxed in r²SCAN in a cell of 432 sites. That changes its lowest energy by -0.43 eV in r²SCAN, and the segregation energies count from there. PBEsol and RPBE take r²SCAN's change. The perfect crystal's barriers are still the smaller cell's. A learned potential proposed the defect's forms and the hops between them, some of several atoms at once, within about 4.5 Å of the boundary. An optimiser of ours then relaxed on r²SCAN's forces the forms that might be lowest, and the forms and saddles of the lowest routes, aiming at 0.03 eV/Å, on 4 k-points and with a Gaussian smearing of 0.25 eV. Those runs had no spin. It passed by those of the host's hops that the potential, corrected by the case's DFT results, put about 0.3 eV or more under their route's top. For some lesser hop it found only a path that stays under the route's top, and no saddle. Hops in which atoms pass from site to site in a ring round the cell, or that take an antisite about half its width from the rest of the defect, were left out. Each relaxed hop was traced from end to end, in steps that move no atom by more than about 1 Å, so a short one may have no points but its ends and its top. No frequencies were calculated. Each energy is a single point on 27 k-points, with a search for lower electronic states, extrapolated from a smearing of 0.15 eV. There the program solves a few k-points and interpolates to the rest, and the search's trials take a coarser mesh. The other methods are such single points on r²SCAN's deciding structures, on 27 k-points, scaled to their own volume of IrAl: PBEsol (390 eV, lengths × 0.9984) and RPBE (390 eV, lengths × 1.0128). Lengths, charges and moments are r²SCAN's. A route is a chain of hops that carries Cl on without end, at least partly along the named direction, and its migration barrier is its highest point over that defect's lowest form. A guest and its vacancy or extra atom travel together, within about half the cell's width, so routes on which they part are left out. Of the host's atoms only Ir was sent from site to site, so forms and routes with antisites weren't sought, though any that turned up count. They could raise or lower the barrier. Each migration barrier counts from the lowest state in its own cell, so where the boundary binds the mover it can have a higher one than the crystal and still carry more.", "known_errors": "In random cases without a gap, a second search, twice as hard and on another potential, changed the easiest direction's value by 0.03 eV on average (2% of the mean value), and by over 0.1 eV in 4 of 32, and the other direction's by 0.02 eV on average (1% of the mean value), and by over 0.1 eV in 3 of 32. In tests, mostly of metals' grain boundaries, a new search in a cell of about twice the area changed the easiest direction's value by 0.15 eV on average (8% of the mean value), and by over 0.1 eV in 7 of 12, and the other direction's by 0.13 eV on average (6% of the mean value), and by over 0.1 eV in 3 of 11. One ordered boundary or interface at 0 K isn't a real one, which is more disordered and has many routes. Perfect IrAl is barely stable against vacancies, and in r²SCAN slightly unstable. ", "lab_check": "Too few measurements could be compared to pass or fail our migration barriers in conducting compounds. The mean error of r²SCAN was 1.56 eV for 3 loosely measured activation energies of guests in films of TiN (205% of their size, with all of ours too high). Such measurements disagree widely, and a film may have open gaps between its grains.", "clean_boundary": {"method": "r²SCAN", "crystal": "CsCl type", "sigma": 3, "disorientation_deg": 60.0, "energy_J_m2": 0.603, "excess_volume_A": 0.17, "work_of_separation_J_m2": 4.16, "roomiest_hole_radius_A": 1.9, "roomiest_hole_radius_in_the_bulk_A": 1.67, "repeat_in_coincidence_cells": 1, "found_by": "A search of 1,282 trials on interatomic potentials, ranked by the learned PET-MAD, varied the grains' slide, the boundary's number of atoms and its repeat, at the crystal's composition. r²SCAN relaxed the lowest candidates, and this is the lowest of those that ended soundly, or the simplest that ties with it."}, "doubts": ["At the boundary a lone Ir vacancy's lowest route passes through antisites in r²SCAN. Those weren't sought systematically beside the guest, so the guest's barrier may be too high, and its values don't compare with that vacancy's.", "Some of these results are doubtful; see the notes after them."], "in_the_perfect_crystal": [{"defect": "Cl in place of Ir, with one Ir vacancy", "searched": {"PET-MAD": {"starts": 20, "forms": 9, "paths": 67}, "r²SCAN": {"forms": 2, "paths": 1, "further_tops_looked_at": 2}}, "forms": [{"form": "A", "Cl": {"neighbours_A": {"Al": [2.28, 2.28, 2.28, 2.29]}, "next_atom_beyond_those_A": 3.15, "Voronoi_volume_A3": 15.4, "from_the_nearest_Ir_site_A": 1.0, "Bader_charge_e": -1.2}, "emptiest_Ir_site_before_it_was_emptied": {"neighbours_A": {"Al": [2.59, 2.59, 2.59, 2.59, 2.59, 2.59, 2.59, 2.59], "Ir": [2.99, 2.99, 2.99, 2.99, 2.99, 2.99]}, "next_atom_beyond_those_A": 4.23, "Voronoi_volume_A3": 13.4}, "nearest_atom_to_that_site_now_A": 1.99, "Cl_to_that_A": 1.99, "over_the_lowest_form_eV": {"r²SCAN": 0.0}}, {"form": "B", "Cl": {"neighbours_A": {"Al": [2.31, 2.34, 2.51, 2.54], "Ir": [2.49]}, "next_atom_beyond_those_A": 2.84, "Voronoi_volume_A3": 13.7, "from_the_nearest_Ir_site_A": 0.6, "Bader_charge_e": -1.05}, "emptiest_Ir_site_before_it_was_emptied": {"neighbours_A": {"Al": [2.59, 2.59, 2.59, 2.59, 2.59, 2.59, 2.59, 2.59], "Ir": [2.99, 2.99, 2.99, 2.99, 2.99, 2.99]}, "next_atom_beyond_those_A": 4.23, "Voronoi_volume_A3": 13.4}, "nearest_atom_to_that_site_now_A": 2.38, "Cl_to_that_A": 3.95, "over_the_lowest_form_eV": {"r²SCAN": 1.44}}], "main_hops": [{"hop": 1, "between_forms": ["B", "A"], "atoms_that_move_A": [["Ir", 3.01]], "Ir_at_the_top": {"neighbours_A": {"Al": [2.23, 2.34, 2.38, 2.54], "Cl": [2.33]}, "next_atom_beyond_those_A": 2.99, "Voronoi_volume_A3": 15.3, "Bader_charge_e": -1.85}, "top_over_its_two_ends_eV": {"r²SCAN": [3.48, 4.92]}, "top_over_the_lowest_form_eV": {"r²SCAN": 4.92}}], "lowest_route_in_any_direction": {"hops_in_a_repeat": 9, "repeat_A": 2.99, "highest_hop": 1, "migration_barrier_eV": {"r²SCAN": 4.92, "PBEsol": 4.72, "RPBE": 4.41}}}], "at_the_boundary": [{"defect": "Cl in place of Ir, with one Ir vacancy", "searched": {"PET-MAD": {"starts": 76, "forms": 77, "paths": 712}, "r²SCAN": {"forms": 18, "paths": 16, "further_tops_looked_at": 30}}, "forms": [{"form": "A", "Cl": {"height_A": 0.0, "neighbours_A": {"Al": [2.36, 2.4]}, "next_atom_beyond_those_A": 2.72, "Voronoi_volume_A3": 17.7, "from_the_nearest_Ir_site_A": 1.38}, "emptiest_Ir_site_before_it_was_emptied": {"height_A": 1.37, "neighbours_A": {"Al": [2.53, 2.55, 2.55, 2.58, 2.61, 2.67, 2.67], "Ir": [2.73, 2.96, 2.96, 2.98, 3.04, 3.04]}, "next_atom_beyond_those_A": 3.73, "Voronoi_volume_A3": 13.9}, "nearest_atom_to_that_site_now_A": 1.39, "Cl_to_that_A": 1.39, "over_the_lowest_form_eV": {"r²SCAN": 0.0}}, {"form": "B", "Cl": {"height_A": 0.73, "neighbours_A": {"Ir": [2.28], "Al": [2.32, 2.38]}, "next_atom_beyond_those_A": 2.75, "Voronoi_volume_A3": 14.9, "from_the_nearest_Ir_site_A": 0.81, "Bader_charge_e": -0.94}, "emptiest_Ir_site_before_it_was_emptied": {"height_A": 1.37, "neighbours_A": {"Al": [2.53, 2.55, 2.55, 2.58, 2.61, 2.67, 2.67], "Ir": [2.73, 2.96, 2.96, 2.98, 3.04, 3.04]}, "next_atom_beyond_those_A": 3.73, "Voronoi_volume_A3": 13.9}, "nearest_atom_to_that_site_now_A": 2.3, "Cl_to_that_A": 4.51, "over_the_lowest_form_eV": {"r²SCAN": 1.36}}, {"form": "C", "Cl": {"height_A": 0.25, "neighbours_A": {"Al": [2.33, 2.42, 2.52, 2.61, 2.93], "Ir": [2.36]}, "next_atom_beyond_those_A": 3.38, "Voronoi_volume_A3": 17.2, "from_the_nearest_Ir_site_A": 1.21, "Bader_charge_e": -1.03}, "emptiest_Ir_site_before_it_was_emptied": {"height_A": 1.37, "neighbours_A": {"Al": [2.53, 2.55, 2.55, 2.58, 2.61, 2.67, 2.67], "Ir": [2.73, 2.96, 2.96, 2.98, 3.04, 3.04]}, "next_atom_beyond_those_A": 3.73, "Voronoi_volume_A3": 13.9}, "nearest_atom_to_that_site_now_A": 1.9, "Cl_to_that_A": 1.9, "over_the_lowest_form_eV": {"r²SCAN": 1.75}}, {"form": "D", "Cl": {"height_A": 1.46, "neighbours_A": {"Al": [2.22, 2.29], "Ir": [2.37]}, "next_atom_beyond_those_A": 2.64, "Voronoi_volume_A3": 14.9, "from_the_nearest_Ir_site_A": 1.24, "Bader_charge_e": -0.98}, "emptiest_Ir_site_before_it_was_emptied": {"height_A": 2.52, "neighbours_A": {"Al": [2.58, 2.58, 2.58, 2.59, 2.59, 2.59, 2.6, 2.66], "Ir": [2.96, 2.96, 3.0, 3.0, 3.01, 3.08]}, "next_atom_beyond_those_A": 4.22, "Voronoi_volume_A3": 13.5}, "nearest_atom_to_that_site_now_A": 1.77, "Cl_to_that_A": 3.84, "over_the_lowest_form_eV": {"r²SCAN": 2.16}}, {"form": "E", "Cl": {"height_A": 0.81, "neighbours_A": {"Al": [2.25, 2.35, 2.45], "Ir": [2.61]}, "next_atom_beyond_those_A": 2.95, "Voronoi_volume_A3": 17.4, "from_the_nearest_Ir_site_A": 1.14, "Bader_charge_e": -1.06}, "antisites": ["Al on Ir, 4.2 Å from the empty site", "Ir on Al, 2.6 Å from the empty site"], "atoms_between_sites": ["Cl"], "element_of_the_empty_site": "Ir", "emptiest_Ir_site_before_it_was_emptied": {"height_A": 2.52, "neighbours_A": {"Al": [2.58, 2.58, 2.58, 2.59, 2.59, 2.59, 2.6, 2.66], "Ir": [2.96, 2.96, 3.0, 3.0, 3.01, 3.08]}, "next_atom_beyond_those_A": 4.22, "Voronoi_volume_A3": 13.5}, "nearest_atom_to_that_site_now_A": 0.23, "Cl_to_that_A": 4.61, "host_atoms_well_off_their_sites": 2, "over_the_lowest_form_eV": {"r²SCAN": 4.46}}], "main_hops": [{"hop": 1, "between_forms": ["A", "C"], "atoms_that_move_A": [["Ir", 3.38], ["Cl", 1.69]], "Cl_at_the_top": {"height_A": 0.5, "neighbours_A": {"Ir": [2.22], "Al": [2.25, 2.46]}, "next_atom_beyond_those_A": 2.78, "Voronoi_volume_A3": 15.3, "Bader_charge_e": -0.93}, "top_over_its_two_ends_eV": {"r²SCAN": [4.7, 2.96]}, "top_over_the_lowest_form_eV": {"r²SCAN": 4.7}}, {"hop": 2, "between_forms": ["C", "B"], "atoms_that_move_A": [["Ir", 3.13], ["Cl", 2.06]], "Cl_at_the_top": {"height_A": 0.28, "neighbours_A": {"Al": [2.26, 2.51, 2.65, 2.72], "Ir": [2.3, 2.33]}, "next_atom_beyond_those_A": 3.05, "Voronoi_volume_A3": 15.6, "Bader_charge_e": -0.91}, "top_over_its_two_ends_eV": {"r²SCAN": [3.0, 3.39]}, "top_over_the_lowest_form_eV": {"r²SCAN": 4.75}}, {"hop": 3, "between_forms": ["D", "E"], "atoms_that_move_A": [["Ir", 3.35], ["Al", 1.98], ["Cl", 1.06]], "Cl_at_the_top": {"height_A": 1.42, "neighbours_A": {"Al": [2.19, 2.2], "Ir": [2.25]}, "next_atom_beyond_those_A": 2.71, "Voronoi_volume_A3": 15.4, "Bader_charge_e": -1.0}, "top_over_its_two_ends_eV": {"r²SCAN": [3.65, 1.35]}, "top_over_the_lowest_form_eV": {"r²SCAN": 5.81}}], "lowest_route_along_[1-10]": {"hops_in_a_repeat": 5, "repeat_A": {"[1-10]": 4.24, "[11-1]": 0.0}, "highest_hop": 2, "migration_barrier_eV": {"r²SCAN": 4.75, "PBEsol": 4.57, "RPBE": 4.35}}, "lowest_route_along_[11-1]": {"hops_in_a_repeat": 12, "repeat_A": {"[1-10]": 4.23, "[11-1]": 5.18}, "highest_hop": 3, "migration_barrier_eV": {"r²SCAN": 5.81, "PBEsol": 5.55, "RPBE": 5.21}}}], "result": {"in the perfect crystal": {"migration_barrier_eV": {"r²SCAN": 4.92, "PBEsol": 4.72, "RPBE": 4.41}}, "along [1-10]": {"migration_barrier_eV": {"r²SCAN": 4.75, "PBEsol": 4.57, "RPBE": 4.35}}, "along [11-1]": {"migration_barrier_eV": {"r²SCAN": 5.81, "PBEsol": 5.55, "RPBE": 5.21}}, "segregation_energy_eV_negative_if_bound": {"r²SCAN": -1.15, "PBEsol": -1.07, "RPBE": -1.01}, "easiest_top_over_the_lowest_state_in_the_perfect_crystal_eV": {"r²SCAN": 3.6, "PBEsol": 3.5, "RPBE": 3.33}, "easiest_direction_less_the_perfect_crystal_eV": {"r²SCAN": -0.17, "PBEsol": -0.15, "RPBE": -0.06}, "agreement": "The methods agree on the sign. In r²SCAN, PBEsol and RPBE the migration barrier is lower along the boundary. They span 0.11 eV, or 65% of the largest.", "with_the_segregation_energy_counted": {"about": "That difference plus the segregation energy is the change in the activation energy of the flux that this defect carries, while it's dilute and in equilibrium with the perfect crystal. A strongly bound one soon fills its sites, and then gains less. Another defect may carry more.", "easiest_direction_less_the_perfect_crystal_eV": {"r²SCAN": -1.32, "PBEsol": -1.22, "RPBE": -1.08}, "agreement": "The methods agree on the sign. In r²SCAN, PBEsol and RPBE that flux has a lower activation energy along the boundary. They span 0.24 eV, or 18% of the largest."}, "log10_rates": {"about": "The common logarithm of (kT/h) exp(−E/kT), per second, with that migration barrier as E. The prefactor is assumed, and entropies and correlation are left out, so it may be off by a few powers of ten. It's for a defect that is already there.", "at_100_C": {"easiest direction": {"r²SCAN": -51.3, "PBEsol": -48.8, "RPBE": -45.9, "spread": 5.4}, "perfect crystal": {"r²SCAN": -53.6, "PBEsol": -50.9, "RPBE": -46.7, "spread": 6.9}}, "at_400_C": {"easiest direction": {"r²SCAN": -22.4, "PBEsol": -21.1, "RPBE": -19.4, "spread": 3.0}, "perfect crystal": {"r²SCAN": -23.7, "PBEsol": -22.2, "RPBE": -19.9, "spread": 3.8}}}}, "structures": {"of": "Cl in place of Ir, with one Ir vacancy, at the boundary, relaxed in r²SCAN", "cell_A": [[8.4672, 5.1851, 0.0], [-8.4672, 5.1851, 0.0], [0.0, 0.0, 24.7844]], "boundary_at_z_A": 12.39, "symbols": "Al Al Al Al Al Al Al Al Al Al Al Al Ir Ir Ir Ir Ir Ir Ir Ir Ir Ir Ir Ir Al Al Al Al Al Al Al Al Al Al Al Al Al Al Al Al Al Al Al Al Al Al Al Al Al Al Al Al Al Al Al Al Al Al Al Al Al Al Al Al Al Al Al Al Al Al Al Al Al Al Al Al Al Al Al Al Al Al Al Al Al Al Al Al Al Al Al Al Ir Ir Ir Ir Ir Ir Ir Ir Ir Ir Ir Ir Ir Ir Ir Ir Ir Ir Ir Ir Ir Ir Ir Ir Ir Ir Ir Ir Ir Ir Ir Ir Ir Ir Ir Ir Ir Ir Ir Ir Ir Ir Ir Ir Ir Ir Ir Ir Ir Ir Ir Ir Ir Ir Ir Ir Ir Ir Ir Ir Ir Ir Ir Ir Ir Ir Cl", "lowest_form_A": [[-2.12, 9.56, 0.0], [-4.23, 6.09, 1.33], [-4.23, 6.09, 23.45], [2.12, 4.37, 0.0], [0.0, 0.9, 1.33], [0.0, 0.9, 23.45], [2.12, 9.56, 0.0], [0.0, 6.09, 1.33], [0.0, 6.09, 23.45], [6.35, 9.56, 0.0], [4.23, 6.09, 1.33], [4.23, 6.09, 23.45], [-2.12, 6.96, 0.0], [-4.23, 8.66, 1.37], [-4.23, 8.66, 23.42], [2.12, 1.78, 0.0], [0.0, 3.48, 1.37], [0.0, 3.48, 23.42], [2.12, 6.96, 0.0], [0.0, 8.66, 1.37], [0.0, 8.66, 23.42], [6.35, 6.96, 0.0], [4.23, 8.66, 1.37], [4.23, 8.66, 23.42], [-2.12, 7.78, 2.5], [-4.24, 9.52, 3.75], [-2.12, 6.04, 4.98], [-4.24, 7.77, 6.22], [-2.13, 9.5, 7.44], [-4.24, 6.09, 8.8], [-2.19, 7.74, 9.94], [-4.24, 9.46, 11.08], [-1.95, 5.97, 12.39], [-4.24, 9.46, 13.7], [-2.19, 7.74, 14.84], [-4.24, 6.09, 15.98], [-2.13, 9.5, 17.35], [-4.24, 7.77, 18.57], [-2.12, 6.04, 19.8], [-4.24, 9.52, 21.04], [-2.12, 7.78, 22.29], [2.12, 2.6, 2.5], [-0.0, 4.33, 3.75], [2.12, 0.86, 4.98], [0.01, 2.58, 6.2], [2.13, 4.31, 7.44], [-0.01, 0.84, 8.64], [2.19, 2.55, 9.95], [-0.04, 4.31, 11.03], [1.97, 0.81, 12.39], [-0.04, 4.31, 13.76], [2.19, 2.55, 14.83], [-0.01, 0.84, 16.14], [2.13, 4.31, 17.35], [0.01, 2.58, 18.58], [2.12, 0.86, 19.8], [0.0, 4.33, 21.04], [2.12, 2.6, 22.29], [2.12, 7.79, 2.5], [-0.0, 9.51, 3.75], [2.12, 6.05, 4.97], [-0.01, 7.77, 6.2], [2.1, 9.5, 7.43], [0.0, 6.03, 8.64], [2.12, 7.77, 9.89], [0.03, 9.5, 11.03], [2.11, 6.04, 12.39], [0.03, 9.5, 13.76], [2.12, 7.77, 14.9], [0.0, 6.03, 16.14], [2.11, 9.5, 17.36], [-0.01, 7.77, 18.58], [2.12, 6.05, 19.82], [-0.0, 9.51, 21.04], [2.12, 7.79, 22.29], [6.35, 7.79, 2.5], [4.23, 9.52, 3.76], [6.35, 6.05, 4.97], [4.23, 7.78, 6.2], [6.36, 9.5, 7.43], [4.23, 6.04, 8.65], [6.35, 7.77, 9.88], [4.23, 9.51, 11.02], [6.35, 6.03, 12.39], [4.23, 9.5, 13.77], [6.35, 7.77, 14.9], [4.23, 6.04, 16.13], [6.36, 9.5, 17.36], [4.23, 7.78, 18.59], [6.35, 6.05, 19.82], [4.23, 9.52, 21.02], [6.35, 7.78, 22.29], [-2.12, 5.2, 2.53], [-4.24, 6.92, 3.78], [-2.12, 8.64, 4.98], [-4.24, 5.18, 6.21], [-2.13, 6.9, 7.42], [-4.24, 8.64, 8.66], [-2.12, 10.36, 9.88], [-1.92, 8.65, 12.39], [-2.12, 10.36, 14.9], [-4.24, 8.64, 16.13], [-2.13, 6.9, 17.36], [-4.23, 5.18, 18.57], [-2.12, 8.64, 19.8], [-4.23, 6.92, 21.0], [-2.12, 5.2, 22.26], [2.12, 0.01, 2.53], [0.0, 1.73, 3.78], [2.12, 3.46, 4.98], [-0.0, -0.01, 6.2], [2.13, 1.71, 7.42], [0.03, 3.42, 8.6], [2.11, 5.18, 9.88], [-0.01, 1.74, 11.02], [1.92, 3.47, 12.39], [-0.01, 1.74, 13.77], [2.11, 5.18, 14.9], [0.03, 3.42, 16.18], [2.13, 1.71, 17.36], [-0.0, -0.01, 18.59], [2.12, 3.46, 19.8], [0.0, 1.73, 21.01], [2.12, 0.01, 22.26], [2.12, 5.2, 2.52], [-0.0, 6.92, 3.78], [2.11, 8.64, 4.98], [0.0, 5.18, 6.19], [2.12, 6.9, 7.41], [-0.03, 8.61, 8.6], [2.11, 10.35, 9.84], [0.0, 6.92, 11.02], [2.17, 8.64, 12.39], [0.0, 6.92, 13.77], [2.11, 10.35, 14.94], [-0.03, 8.61, 16.18], [2.12, 6.9, 17.38], [0.0, 5.18, 18.59], [2.11, 8.64, 19.81], [-0.0, 6.92, 21.01], [2.12, 5.2, 22.26], [6.35, 5.2, 2.52], [4.23, 6.92, 3.77], [6.36, 8.64, 4.98], [4.23, 5.19, 6.19], [6.35, 6.9, 7.41], [4.23, 8.63, 8.6], [6.36, 10.35, 9.84], [4.23, 6.9, 11.03], [6.28, 8.63, 12.39], [4.23, 6.9, 13.76], [6.36, 10.35, 14.95], [4.23, 8.63, 16.18], [6.35, 6.9, 17.38], [4.23, 5.19, 18.6], [6.36, 8.64, 19.81], [4.23, 6.92, 21.01], [6.35, 5.2, 22.26], [-4.2, 6.67, 12.39]], "top_of_the_easiest_route_A": [[-2.12, 9.56, 0.0], [-4.23, 6.09, 1.33], [-4.23, 6.09, 23.45], [2.12, 4.37, 0.0], [0.0, 0.9, 1.33], [0.0, 0.9, 23.45], [2.12, 9.56, 0.0], [0.0, 6.09, 1.33], [0.0, 6.09, 23.45], [6.35, 9.56, 0.0], [4.23, 6.09, 1.33], [4.23, 6.09, 23.45], [-2.12, 6.96, 0.0], [-4.23, 8.66, 1.37], [-4.23, 8.66, 23.42], [2.12, 1.78, 0.0], [0.0, 3.48, 1.37], [0.0, 3.48, 23.42], [2.12, 6.96, 0.0], [0.0, 8.66, 1.37], [0.0, 8.66, 23.42], [6.35, 6.96, 0.0], [4.23, 8.66, 1.37], [4.23, 8.66, 23.42], [-2.11, 7.79, 2.49], [-4.23, 9.52, 3.74], [-2.11, 6.04, 4.94], [-4.22, 7.78, 6.17], [-2.1, 9.51, 7.4], [-4.18, 6.08, 8.74], [-2.17, 7.68, 9.66], [-4.36, 9.57, 10.92], [-1.87, 5.77, 12.4], [-4.36, 9.48, 13.81], [-2.11, 7.72, 14.9], [-4.27, 6.0, 16.16], [-2.13, 9.49, 17.36], [-4.25, 7.76, 18.6], [-2.13, 6.04, 19.83], [-4.24, 9.51, 21.04], [-2.12, 7.78, 22.29], [2.12, 2.6, 2.49], [0.01, 4.34, 3.75], [2.13, 0.87, 4.96], [0.02, 2.6, 6.19], [2.13, 4.32, 7.4], [0.03, 0.88, 8.62], [2.24, 2.56, 9.93], [0.04, 4.34, 11.01], [2.15, 0.84, 12.37], [-0.02, 4.22, 13.74], [2.06, 2.56, 14.92], [-0.04, 0.81, 16.14], [2.1, 4.29, 17.38], [-0.02, 2.57, 18.6], [2.1, 0.85, 19.83], [-0.01, 4.33, 21.05], [2.11, 2.6, 22.3], [2.12, 7.79, 2.49], [0.01, 9.52, 3.74], [2.12, 6.05, 4.97], [0.02, 7.78, 6.2], [2.13, 9.5, 7.41], [0.0, 6.08, 8.75], [2.03, 7.74, 9.96], [0.28, 9.74, 10.96], [2.05, 6.03, 12.37], [-0.05, 9.36, 13.68], [2.1, 7.74, 14.87], [-0.03, 6.01, 16.17], [2.09, 9.48, 17.36], [-0.02, 7.76, 18.59], [2.11, 6.04, 19.82], [-0.01, 9.51, 21.04], [2.11, 7.78, 22.29], [6.35, 7.79, 2.49], [4.24, 9.52, 3.75], [6.36, 6.05, 4.95], [4.24, 7.78, 6.19], [6.37, 9.48, 7.43], [4.27, 6.04, 8.62], [6.36, 7.73, 9.87], [4.27, 9.51, 11.02], [6.4, 5.89, 12.38], [4.24, 9.44, 13.71], [6.33, 7.71, 14.9], [4.23, 6.01, 16.16], [6.32, 9.48, 17.37], [4.22, 7.76, 18.6], [6.34, 6.04, 19.83], [4.22, 9.51, 21.04], [6.35, 7.78, 22.3], [-2.11, 5.2, 2.51], [-4.22, 6.92, 3.76], [-2.1, 8.65, 4.96], [-4.22, 5.18, 6.19], [-2.09, 6.87, 7.35], [-4.21, 8.64, 8.57], [-2.06, 10.31, 9.9], [-4.39, 6.78, 13.81], [-2.15, 10.29, 14.9], [-4.24, 8.61, 16.2], [-2.14, 6.89, 17.39], [-4.25, 5.16, 18.6], [-2.13, 8.63, 19.82], [-4.24, 6.91, 21.01], [-2.12, 5.2, 22.27], [2.12, 0.01, 2.52], [0.01, 1.74, 3.76], [2.13, 3.46, 4.96], [0.01, 0.01, 6.17], [2.15, 1.73, 7.39], [0.04, 3.45, 8.59], [2.09, 5.19, 9.82], [0.04, 1.78, 11.0], [2.0, 3.44, 12.42], [-0.03, 1.66, 13.75], [2.09, 5.14, 14.98], [-0.03, 3.41, 16.19], [2.09, 1.7, 17.38], [-0.02, -0.02, 18.6], [2.1, 3.45, 19.82], [-0.01, 1.73, 21.02], [2.11, 0.01, 22.27], [2.12, 5.2, 2.52], [0.01, 6.92, 3.77], [2.12, 8.65, 4.97], [0.01, 5.18, 6.19], [2.12, 6.9, 7.42], [0.02, 8.63, 8.61], [2.23, 10.39, 9.8], [-1.05, 8.07, 11.72], [2.26, 8.62, 12.38], [0.04, 6.74, 13.8], [2.06, 10.3, 14.93], [-0.02, 8.61, 16.17], [2.1, 6.89, 17.39], [-0.02, 5.16, 18.6], [2.1, 8.64, 19.82], [-0.01, 6.91, 21.01], [2.11, 5.2, 22.26], [6.35, 5.2, 2.52], [4.24, 6.93, 3.76], [6.36, 8.64, 4.96], [4.24, 5.2, 6.17], [6.37, 6.9, 7.39], [4.24, 8.62, 8.6], [6.38, 10.32, 9.88], [4.23, 6.88, 11.02], [6.35, 8.48, 12.38], [4.23, 6.85, 13.75], [6.3, 10.31, 14.93], [4.21, 8.6, 16.17], [6.33, 6.89, 17.4], [4.22, 5.17, 18.61], [6.34, 8.64, 19.83], [4.22, 6.92, 21.02], [6.35, 5.2, 22.27], [-3.32, 7.96, 12.12]]}, "notes_on_the_results": {"doubts": ["For Cl in place of Ir, with one Ir vacancy, at the boundary: its route along [11-1] passes a form with an atom on another element's site, and such routes weren't sought systematically.", "In the perfect crystal a lone Ir vacancy's lowest route passes through antisites in r²SCAN. Those weren't sought systematically beside the guest, so the guest's barrier may be too high, and its values don't compare with that vacancy's."]}, "run_times": ["search for forms and paths on the learned potential PET-MAD, 2 runs (159 atoms): 574 to 4,351 s each on 16 vCPUs (AMD EPYC).", "r²SCAN relaxations of forms, paths and saddles in the DFT code, 18 runs (159 atoms): 11 to 175 s each on one H100.", "force constants on the learned potential PET-MAD, from which DFT's optimiser starts, 11 runs (159 atoms): 38 to 213 s each on 8 vCPUs (AMD EPYC, Intel Xeon).", "search for forms and paths on the learned potential PET-MAD, 18 runs (127 to 159 atoms): 3 to 2,090 s each on 8 vCPUs (AMD EPYC, Intel Xeon).", "r²SCAN single point, with a search for lower electronic states, in the DFT code, 14 runs (127 to 432 atoms): 35 to 110 s each on one H100.", "PBEsol stresses of the perfect crystal, for its lattice, in the DFT code (2 atoms): 8 s on 16 vCPUs (AMD EPYC).", "PBEsol single point, with a search for lower electronic states, in the DFT code, 6 runs (127 to 159 atoms): 19 to 30 s each on one H100.", "RPBE stresses of the perfect crystal, for its lattice, in the DFT code (2 atoms): 8 s on 16 vCPUs (AMD EPYC).", "RPBE single point, with a search for lower electronic states, in the DFT code, 6 runs (127 to 159 atoms): 19 to 27 s each on one H100.", "r²SCAN single point, with a search for lower electronic states, in the DFT code, 2 runs (128 to 160 atoms): 322 to 694 s each on 16 vCPUs (AMD EPYC).", "PBEsol single point, with a search for lower electronic states, in the DFT code, 2 runs (128 to 160 atoms): 88 to 963 s each on 16 vCPUs (Intel Xeon).", "RPBE single point, with a search for lower electronic states, in the DFT code, 2 runs (128 to 160 atoms): 63 to 318 s each on 16 vCPUs (AMD EPYC 9R45, Intel Xeon).", "r²SCAN relaxations of forms, paths and saddles in the DFT code, 4 runs (127 atoms): 438 to 2,655 s each on 8 vCPUs (AMD EPYC 9755).", "r²SCAN relaxation (127 atoms): 201 s on 8 vCPUs (AMD EPYC 9755).", "r²SCAN relaxation (431 atoms): 23 s on one H100."]}